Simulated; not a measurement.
{"material": "amorphous Si₇₆Sc₁₉Ti₅ oxide", "family": "silicate, aluminate and oxynitride glasses", "design": {"Al": 0, "Mg": 0, "Sr": 0, "La": 0, "Y": 0, "Sc": 19, "Ta": 0, "Ti": 5, "nitrogen": 0}, "nominal_atomic_percent": {"Si": 26.16, "Sc": 6.54, "Ti": 1.72, "O": 65.58}, "method": "One small cell of this glass, which a learned potential quenched from the melt. r²SCAN in the DFT code relaxed the atoms without spin, in a cell whose volume the potential had set, and HSE06 was run on the result. A gap lies between a cell's highest filled and lowest empty levels at Γ, so tail and defect states count. The formation energy is from the elements' crystals and O₂ and N₂ molecules, with no correction. The quench is many orders of magnitude faster than any real melt's, and the glass has no hydrogen or pores, so a deposited film may be denser or lighter. This composition may crystallise or unmix when it is really melted.", "check_against_measurements": "None of these values has been checked against measurements.", "atoms_in_the_cell": {"O": 52, "Sc": 4, "Si": 21, "Ti": 2}, "shows_crystalline_order": false, "formation_energy_ev_per_atom": -3.012, "r2scan_gap_ev": 3.526, "hse06_gap_ev": 4.876, "relaxation": {"converged": true, "steps": 10, "energy_change_ev": -0.132, "largest_force_left_ev_per_angstrom": 0.047}, "structure_from_the_learned_potential": {"cubic_cell_side_angstrom": 10.567, "positions_angstrom": {"O": [[6.546, 2.163, 0.243], [10.565, 10.234, 4.374], [3.312, 8.535, 7.341], [5.839, 6.528, 3.164], [1.329, 1.813, 3.551], [2.031, 8.588, 0.742], [3.436, 7.819, 3.006], [9.042, 8.276, 1.06], [8.274, 0.167, 0.69], [6.334, 7.24, 8.074], [0.61, 7.688, 2.739], [4.131, 1.548, 1.096], [7.805, 9.056, 9.335], [7.816, 1.997, 2.583], [0.95, 3.992, 2.178], [3.796, 0.567, 7.436], [9.764, 8.878, 6.484], [7.43, 2.708, 5.13], [6.175, 1.909, 7.386], [2.994, 4.439, 7.069], [3.795, 2.412, 5.703], [8.65, 6.793, 3.061], [2.569, 0.086, 5.155], [0.587, 3.929, 10.131], [5.716, 8.64, 4.447], [7.428, 6.327, 5.28], [8.617, 3.106, 7.431], [9.721, 3.263, 3.976], [1.052, 1.493, 0.535], [7.487, 4.508, 3.268], [9.15, 2.576, 0.391], [1.993, 10.014, 2.721], [6.331, 4.358, 7.02], [4.957, 4.219, 0.954], [0.577, 3.296, 6.825], [10.435, 1.763, 8.783], [2.474, 9.992, 9.402], [4.183, 3.098, 9.524], [9.736, 0.994, 6.394], [5.293, 0.368, 5.161], [7.957, 10.13, 4.909], [6.604, 9.482, 6.931], [4.131, 6.051, 8.969], [2.315, 5.54, 0.577], [1.223, 6.035, 6.529], [10.415, 9.634, 9.997], [10.254, 5.974, 1.031], [1.116, 7.632, 8.876], [4.16, 6.667, 5.324], [1.559, 4.204, 4.665], [5.116, 9.454, 9.08], [8.875, 6.097, 7.721]], "Sc": [[10.427, 7.26, 7.364], [3.318, 6.578, 7.115], [2.582, 0.445, 0.848], [4.483, 3.028, 7.439]], "Si": [[9.774, 7.186, 1.994], [10.003, 2.274, 7.332], [8.116, 3.104, 3.728], [3.706, 9.745, 8.278], [6.481, 8.829, 8.397], [7.177, 2.936, 6.715], [8.862, 9.43, 10.52], [2.041, 8.369, 2.378], [0.73, 3.323, 3.61], [7.322, 6.065, 3.672], [1.575, 4.444, 6.27], [0.861, 4.877, 0.848], [9.462, 10.164, 5.587], [5.019, 2.679, 0.371], [1.427, 0.296, 4.048], [4.73, 7.399, 4.024], [0.036, 2.394, 10.257], [7.929, 1.719, 0.983], [3.88, 0.833, 5.787], [6.418, 9.785, 5.351], [1.282, 8.87, 9.841]], "Ti": [[7.256, 6.018, 7.066], [3.795, 4.947, 10.254]]}}, "structure_relaxed_by_dft": {"cubic_cell_side_angstrom": 10.567, "positions_angstrom": {"O": [[6.554, 2.121, 0.199], [0.014, 10.24, 4.394], [3.312, 8.45, 7.41], [5.855, 6.558, 3.155], [1.357, 1.814, 3.535], [2.021, 8.588, 0.769], [3.435, 7.828, 3.051], [9.079, 8.302, 1.073], [8.315, 0.189, 0.701], [6.364, 7.291, 8.035], [0.624, 7.687, 2.772], [4.138, 1.461, 1.028], [7.836, 9.07, 9.348], [7.763, 2.01, 2.567], [0.932, 3.971, 2.142], [3.802, 0.477, 7.438], [9.749, 8.885, 6.496], [7.435, 2.691, 5.128], [6.106, 1.966, 7.373], [2.903, 4.455, 7.057], [3.76, 2.42, 5.779], [8.656, 6.807, 3.059], [2.599, 0.102, 5.156], [0.596, 3.96, 10.117], [5.707, 8.626, 4.552], [7.434, 6.361, 5.262], [8.565, 3.079, 7.466], [9.713, 3.205, 3.934], [1.065, 1.525, 0.514], [7.498, 4.522, 3.276], [9.161, 2.608, 0.421], [1.998, 10.013, 2.731], [6.352, 4.392, 6.964], [4.96, 4.144, 0.946], [0.493, 3.347, 6.808], [10.425, 1.788, 8.79], [2.483, 9.952, 9.422], [4.175, 3.052, 9.51], [9.738, 1.001, 6.398], [5.301, 0.405, 5.162], [7.955, 10.155, 4.917], [6.623, 9.581, 6.975], [4.221, 5.828, 8.886], [2.334, 5.559, 0.564], [1.182, 6.071, 6.472], [10.44, 9.646, 9.994], [10.275, 5.999, 1.037], [1.074, 7.583, 8.926], [4.178, 6.609, 5.315], [1.515, 4.221, 4.64], [5.131, 9.424, 9.112], [8.879, 6.084, 7.669]], "Sc": [[10.411, 7.263, 7.356], [3.32, 6.526, 7.085], [2.547, 0.429, 0.846], [4.499, 3.177, 7.426]], "Si": [[9.793, 7.202, 2.006], [9.963, 2.293, 7.333], [8.104, 3.098, 3.721], [3.722, 9.683, 8.3], [6.509, 8.861, 8.408], [7.152, 2.941, 6.706], [8.894, 9.453, 10.529], [2.049, 8.367, 2.405], [0.72, 3.308, 3.58], [7.332, 6.078, 3.67], [1.506, 4.471, 6.24], [0.884, 4.909, 0.837], [9.458, 10.174, 5.596], [5.021, 2.621, 0.344], [1.449, 0.303, 4.059], [4.754, 7.397, 4.053], [0.03, 2.436, 10.254], [7.924, 1.734, 0.977], [3.898, 0.85, 5.831], [6.417, 9.824, 5.386], [1.285, 8.836, 9.852]], "Ti": [[7.255, 6.053, 7.038], [3.797, 4.863, 10.248]]}}, "run_times": ["a learned potential's quench at 7 K/ps in LAMMPS, 4 melts to a run, 4 runs (398 to 401 atoms): 3,790 to 4,276 s each on 4 vCPUs (AMD EPYC).", "a learned potential's quench of 6 small cells in LAMMPS (81 atoms): 257 s on 4 vCPUs (AMD EPYC).", "r²SCAN relaxation, 6 runs (79 to 81 atoms): 36 to 146 s each on 16 vCPUs (AMD EPYC, Intel Xeon).", "r²SCAN single point, 6 runs (79 to 81 atoms): 6 to 16 s each on 16 vCPUs (AMD EPYC, Intel Xeon).", "HSE06 single point, 6 runs (79 to 81 atoms): 17 to 35 s each on 16 vCPUs (AMD EPYC, Intel Xeon)."]}